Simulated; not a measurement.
{"series": "Adsorption of the chlorosilanes on β-Si₃N₄(10-10) with 4.5 NH₂ and 4.5 NH per nm², beyond DFT", "what_changes": "the number of Cl", "about": "These values are gathered from the members' own records, and the series may have further members that aren't given here. A pair of members is compared in the methods that have both. The methods disagree on it if two put it in opposite orders, each by more than any stated margin, and it's otherwise too close to tell if one is within that margin. Signs are counted likewise. A percentage is null where the mean size is within the margin. Agreement between methods doesn't show that they're right.", "quantities": [{"quantity": "adsorption energy, in eV", "methods_and_checks": ["Plane-wave PAW DFT, with one adsorbate in a periodic slab's cell. A learned potential proposed the poses, r²SCAN+rVV10 relaxed the best, and the other functionals took its lowest structure, which they relaxed again on metals and left as it was elsewhere, so another form may be lower in them. Each value is for the lowest structure found in which the adsorbate stays whole, counted from the clean slab and the free adsorbate, and is negative for binding. A member that reacted in every start, or in effect in its lowest structure, is missing. Reactions weren't searched for and no barrier was calculated, so a member with no remark on a lower product may be only metastable too. Members can also differ in their cell, as each one's coverage shows, and unlike surfaces in their slab's thickness and in how fully they're ended. The methods beyond DFT are single points on r²SCAN+rVV10's structures. The RPA takes the whole slab and PBEsol's orbitals, and rSE adds renormalised single excitations. A CCSD(T)-corrected value is RPA+rSE's on the slab, or failing that r²SCAN+rVV10's, plus CCSD(T)'s difference from it on a capped cluster."], "members": [{"member": "SiH4", "note": "0.8 per nm²; no bond to the surface; in r²SCAN+rVV10 its class is unchecked against measurements; in CCSD(T) its class is unchecked against measurements", "CCSD(T)-corrected": -0.26, "RPA+rSE": -0.28, "RPA": -0.19, "r²SCAN+rVV10": -0.29, "rev-vdW-DF2": -0.28, "RPBE-D3": -0.31, "HSE06-D3": -0.39, "ωB97M-V": -0.33}, {"member": "SiCl4", "note": "0.8 per nm²; Si bonded to the surface's N at 1.93 Å; in r²SCAN+rVV10 its class is unchecked against measurements; in CCSD(T) its class is unchecked against measurements; a value beyond DFT has a doubt", "CCSD(T)-corrected": -0.73, "RPA+rSE": -0.77, "RPA": -0.62, "r²SCAN+rVV10": -0.84, "rev-vdW-DF2": -0.74, "RPBE-D3": -0.67, "HSE06-D3": -1.04, "ωB97M-V": -0.94}], "agreement": {"margin": 0.05, "all methods": {"on_each_member's_sign": {"agree": 2, "disagree": 0}, "on_each_pair's_order": {"agree": 1, "disagree": 0}}, "RPA+rSE against CCSD(T)-corrected": {"on_each_member's_sign": {"agree": 2, "disagree": 0}, "on_each_pair's_order": {"agree": 1, "disagree": 0}, "mean_difference": -0.03, "mean_absolute_difference_as_percent_of_the_mean_size": 6.1, "mean_absolute_difference_in_changes_between_members_as_percent_of_their_mean_size": 4.3}, "RPA against CCSD(T)-corrected": {"on_each_member's_sign": {"agree": 2, "disagree": 0}, "on_each_pair's_order": {"agree": 1, "disagree": 0}, "mean_difference": 0.09, "mean_absolute_difference_as_percent_of_the_mean_size": 18.2, "mean_absolute_difference_in_changes_between_members_as_percent_of_their_mean_size": 8.5}, "r²SCAN+rVV10 against CCSD(T)-corrected": {"on_each_member's_sign": {"agree": 2, "disagree": 0}, "on_each_pair's_order": {"agree": 1, "disagree": 0}, "mean_difference": -0.07, "mean_absolute_difference_as_percent_of_the_mean_size": 14.1, "mean_absolute_difference_in_changes_between_members_as_percent_of_their_mean_size": 17.0}, "rev-vdW-DF2 against CCSD(T)-corrected": {"on_each_member's_sign": {"agree": 2, "disagree": 0}, "on_each_pair's_order": {"agree": 1, "disagree": 0}, "mean_difference": -0.015, "mean_absolute_difference_as_percent_of_the_mean_size": 3.0, "mean_absolute_difference_in_changes_between_members_as_percent_of_their_mean_size": 2.1}, "RPBE-D3 against CCSD(T)-corrected": {"on_each_member's_sign": {"agree": 2, "disagree": 0}, "on_each_pair's_order": {"agree": 1, "disagree": 0}, "mean_difference": 0.005, "mean_absolute_difference_as_percent_of_the_mean_size": 11.1, "mean_absolute_difference_in_changes_between_members_as_percent_of_their_mean_size": 23.4}, "HSE06-D3 against CCSD(T)-corrected": {"on_each_member's_sign": {"agree": 2, "disagree": 0}, "on_each_pair's_order": {"agree": 1, "disagree": 0}, "mean_difference": -0.22, "mean_absolute_difference_as_percent_of_the_mean_size": 44.4, "mean_absolute_difference_in_changes_between_members_as_percent_of_their_mean_size": 38.3}, "ωB97M-V against CCSD(T)-corrected": {"on_each_member's_sign": {"agree": 2, "disagree": 0}, "on_each_pair's_order": {"agree": 1, "disagree": 0}, "mean_difference": -0.14, "mean_absolute_difference_as_percent_of_the_mean_size": 28.3, "mean_absolute_difference_in_changes_between_members_as_percent_of_their_mean_size": 29.8}}}]}